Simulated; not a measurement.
{"formula": "LiRh(IO3)4", "space_group": "P-1", "property": "Bader charges", "method": {"name": "r²SCAN+rVV10, with Bader's analysis of the density", "program": "our DFT code", "known_error": "In our tests on over 100 crystals, our DFT code's and VASP's mean charges of an element differed by 0.01 e in the median, and by about 0.3 e at most, in perchlorates, where our DFT code's match a calculation with all the electrons."}, "notes": ["Sites are numbered by element in the order of the structure's list, and are given only where an element's atoms differ by 0.05 e or more.", "A Bader charge is not an oxidation state: in a salt it's usually smaller, and in an alloy it also counts how the atoms share the space.", "Our own script averages the atoms' charges, and gives any maximum of the density on a bond between two like atoms of a non-metal or metalloid to those atoms.", "The values leave out spin–orbit coupling.", "The remaining notes are on the crystal's structure and ground state.", "In our tests on compounds of Rh, Ir, Pd, Pt or Au with oxygen or a halogen, the gap in r²SCAN+rVV10 was typically 30 to 50% narrower than HSE06's, which may itself be too wide."], "values": {"mean_charges_e": {"Li": 0.91, "Rh": 1.5, "I": 2.7, "O": -1.1}, "charges_of_unlike_sites_e": {"O1": -1.06, "O2": -1.15, "O3": -1.07, "O4": -1.13, "O5": -1.09, "O6": -1.13}, "mean_basin_volumes_Å3": {"Li": 3.0, "Rh": 11.9, "I": 15.9, "O": 14.3}}, "structure": {"cell": {"a": 4.728, "b": 6.305, "c": 8.423, "alpha": 86.53, "beta": 89.66, "gamma": 88.88}, "sites": [["Li", "1a", 0, 0, 0], ["Rh", "1c", 0, 0.5, 0], ["I", "2i", 0.0078, 0.7894, 0.6598], ["I", "2i", 0.4939, 0.7217, 0.2544], ["O", "2i", 0.1521, 0.7525, 0.8664], ["O", "2i", 0.2044, 0.0341, 0.6141], ["O", "2i", 0.2523, 0.2712, 0.9126], ["O", "2i", 0.2526, 0.6085, 0.5691], ["O", "2i", 0.2604, 0.5093, 0.1871], ["O", "2i", 0.2904, 0.9482, 0.1785]], "relaxed_in": "r²SCAN+rVV10", "starting_structure": "a guess, made by putting other elements into another crystal's structure, and relaxing or resizing it with learned potentials"}, "ground_state": {"method": "r²SCAN+rVV10", "program": "our DFT code", "energy_above_hull_meV_per_atom": 0, "magnetic_order": "none"}, "run_times": {"this_property": ["Our DFT code, r²SCAN+rVV10 single point with Bader charges (18 atoms, 160 k-points): 12 s on 16 vCPUs (AMD EPYC)."]}}